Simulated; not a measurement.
{"formula": "Y3IrC4", "space_group": "Immm", "property": "Bader charges", "method": {"name": "r²SCAN, with Bader's analysis of the density", "program": "our DFT code", "known_error": "In our tests on over 100 crystals, our DFT code's and VASP's mean charges of an element differed by 0.01 e in the median, and by about 0.3 e at most, in perchlorates, where our DFT code's match a calculation with all the electrons."}, "notes": ["Sites are numbered by element in the order of the structure's list, and are given only where an element's atoms differ by 0.05 e or more.", "A Bader charge is not an oxidation state: in a salt it's usually smaller, and in an alloy it also counts how the atoms share the space.", "Our own script averages the atoms' charges, and gives any maximum of the density on a bond between two like atoms of a non-metal or metalloid to those atoms.", "Electrons between the atoms, as in an electride, count as an atom's unless the density has a maximum there.", "The values leave out spin–orbit coupling."], "structure": {"cell": {"a": 3.795, "b": 4.536, "c": 12.936}, "sites": [["Y", "2a", 0, 0, 0], ["Y", "4j", 0.5, 0, 0.3121], ["Ir", "2c", 0.5, 0.5, 0], ["C", "8l", 0, 0.3393, 0.3769]], "relaxed_in": "r²SCAN", "starting_structure": "a guess, made by putting other elements into another crystal's structure, and relaxing or resizing it with learned potentials"}, "values": {"mean_charges_e": {"Y": 1.74, "Ir": -0.4, "C": -1.21}, "charges_of_unlike_sites_e": {"Y1": 1.78, "Y2": 1.73}, "mean_basin_volumes_Å3": {"Y": 13.8, "Ir": 18.9, "C": 12.8}}, "ground_state": {"method": "r²SCAN", "program": "our DFT code", "energy_above_hull_meV_per_atom": 79, "magnetic_order": "none"}, "run_times": {"this_property": ["Our DFT code, r²SCAN single point with Bader charges (8 atoms, 784 k-points): 23 s on 4 vCPUs (AMD EPYC)."]}}